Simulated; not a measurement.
{"series": "The ideal strength of bcc Mo in tension along [1 1 1], by pressure", "what_changes": "the hydrostatic pressure", "about": "These values are gathered from the members' own records, and the series may have further members that aren't given here. A pair of members is compared in the methods that have both. The methods disagree on it if two put it in opposite orders, each by more than any stated margin, and it's otherwise too close to tell if one is within that margin. Signs are counted likewise. A percentage is null where the mean size is within the margin. Agreement between methods doesn't show that they're right.", "quantities": [{"quantity": "the peak stress, in GPa", "methods_and_checks": [{"for": ["-2 GPa", "4 GPa", "8 GPa"], "about": "The ideal strength is the first peak of the true stress against the engineering strain, along a path that keeps the cell's periodicity and the symmetry that the load leaves. It is an upper bound for a crystal with no defects, and real ones usually fail far below it. Each functional followed its own path in VASP 6.6.1 (a patched build). Values of this sort haven't been checked against measurements."}, {"for": ["0 GPa"], "about": "The ideal strength is the first peak of the true stress against the engineering strain, along a path that keeps the cell's periodicity and the symmetry that the load leaves. It is an upper bound for a crystal with no defects, and real ones usually fail far below it. Each functional followed its own path in VASP 6.6.1 (a patched build). On the cases calculated so far, the main method missed its check against published measurements, most of them taken from abstracts or at second hand: the limit in tension should be at least the strength of the best whiskers, nanowires and sheets, and was 2.4 times that at the median of 31 axes. But it was over 10% below in 5, mostly fcc metals along [1 1 0], whose measurements are themselves doubtful. Over all, the order was right in 84% of the pairs whose measurements differ by over 30%."}], "members": [{"member": "-2 GPa", "note": "In r²SCAN the path becomes unstable at about 21.8% strain and 30.4 GPa, which is 97% of its highest stress, by a soft phonon at q = (1, 0, 0). Beyond that the crystal would leave this path. It may fail there, or turn into a less symmetric form that carries more, which wasn't followed.", "r2SCAN": 31.3, "PBEsol": 31.1, "RPBE": 27.9}, {"member": "0 GPa", "note": "In r²SCAN the path becomes unstable at about 22.2% strain and 31.6 GPa, which is 98% of its highest stress, by a soft phonon at q = (1, 0, 0). Beyond that the crystal would leave this path. It may fail there, or turn into a less symmetric form that carries more, which wasn't followed.", "r2SCAN": 32.2, "PBEsol": 32.0, "RPBE": 28.9}, {"member": "4 GPa", "r2SCAN": 33.9, "PBEsol": 33.7, "RPBE": 30.7}, {"member": "8 GPa", "r2SCAN": 35.5, "PBEsol": 35.4, "RPBE": 32.4}], "agreement": {"margin": 0.2, "all methods": {"on_each_member's_sign": {"agree": 4, "disagree": 0}, "on_each_pair's_order": {"agree": 6, "disagree": 0}}, "PBEsol against r2SCAN": {"on_each_member's_sign": {"agree": 4, "disagree": 0}, "on_each_pair's_order": {"agree": 6, "disagree": 0}, "mean_difference": -0.175, "mean_absolute_difference_as_percent_of_the_mean_size": 0.5, "mean_absolute_difference_in_changes_between_members_as_percent_of_their_mean_size": 2.1}, "RPBE against r2SCAN": {"on_each_member's_sign": {"agree": 4, "disagree": 0}, "on_each_pair's_order": {"agree": 6, "disagree": 0}, "mean_difference": -3.25, "mean_absolute_difference_as_percent_of_the_mean_size": 9.8, "mean_absolute_difference_in_changes_between_members_as_percent_of_their_mean_size": 7.0}}}, {"quantity": "the strain at the peak, in per cent", "methods_and_checks": [{"for": ["-2 GPa", "4 GPa", "8 GPa"], "about": "The ideal strength is the first peak of the true stress against the engineering strain, along a path that keeps the cell's periodicity and the symmetry that the load leaves. It is an upper bound for a crystal with no defects, and real ones usually fail far below it. Each functional followed its own path in VASP 6.6.1 (a patched build). Values of this sort haven't been checked against measurements."}, {"for": ["0 GPa"], "about": "The ideal strength is the first peak of the true stress against the engineering strain, along a path that keeps the cell's periodicity and the symmetry that the load leaves. It is an upper bound for a crystal with no defects, and real ones usually fail far below it. Each functional followed its own path in VASP 6.6.1 (a patched build). On the cases calculated so far, the main method missed its check against published measurements, most of them taken from abstracts or at second hand: the limit in tension should be at least the strength of the best whiskers, nanowires and sheets, and was 2.4 times that at the median of 31 axes. But it was over 10% below in 5, mostly fcc metals along [1 1 0], whose measurements are themselves doubtful. Over all, the order was right in 84% of the pairs whose measurements differ by over 30%."}], "members": [{"member": "-2 GPa", "note": "In r²SCAN the path becomes unstable at about 21.8% strain and 30.4 GPa, which is 97% of its highest stress, by a soft phonon at q = (1, 0, 0). Beyond that the crystal would leave this path. It may fail there, or turn into a less symmetric form that carries more, which wasn't followed.", "r2SCAN": 25.0, "PBEsol": 22.5, "RPBE": 22.5}, {"member": "0 GPa", "note": "In r²SCAN the path becomes unstable at about 22.2% strain and 31.6 GPa, which is 98% of its highest stress, by a soft phonon at q = (1, 0, 0). Beyond that the crystal would leave this path. It may fail there, or turn into a less symmetric form that carries more, which wasn't followed.", "r2SCAN": 25.0, "PBEsol": 22.5, "RPBE": 22.5}, {"member": "4 GPa", "r2SCAN": 25.0, "PBEsol": 22.5, "RPBE": 22.5}, {"member": "8 GPa", "r2SCAN": 25.0, "PBEsol": 22.5, "RPBE": 22.5}], "agreement": {"margin": 2.0, "all methods": {"on_each_member's_sign": {"agree": 4, "disagree": 0}, "on_each_pair's_order": {"agree": 0, "disagree": 0, "too_close_to_tell": 6}}, "PBEsol against r2SCAN": {"on_each_member's_sign": {"agree": 4, "disagree": 0}, "on_each_pair's_order": {"agree": 0, "disagree": 0, "too_close_to_tell": 6}, "mean_difference": -2.5, "mean_absolute_difference_as_percent_of_the_mean_size": 10.0, "mean_absolute_difference_in_changes_between_members_as_percent_of_their_mean_size": null}, "RPBE against r2SCAN": {"on_each_member's_sign": {"agree": 4, "disagree": 0}, "on_each_pair's_order": {"agree": 0, "disagree": 0, "too_close_to_tell": 6}, "mean_difference": -2.5, "mean_absolute_difference_as_percent_of_the_mean_size": 10.0, "mean_absolute_difference_in_changes_between_members_as_percent_of_their_mean_size": null}}}]}